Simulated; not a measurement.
{"formula": "Mn4GaSe8", "space_group": "F-43m", "property": "plasma frequency and Fermi velocity", "method": {"name": "r²SCAN", "program": "The DFT code and BoltzTraP2 26.3.1", "known_error": "In our tests on 28 metals, its plasma frequencies missed the measured ones by 13% in the median and were mostly too high, most of all in the magnets Fe and FeSn, at 1.7 and 2.6 times the measured."}, "notes": ["BoltzTraP2 interpolated the bands from 35 irreducible k-points. The sums over the Fermi surface are at 300 K, without spin–orbit coupling. The plasma frequency is Drude's, unscreened. All electrons are taken to have one mean free path λ, which isn't calculated. Correlations that make electrons heavier are left out.", "These are the figures of the magnetic order that is given, and can change much with that order.", "The remaining notes are on the crystal's structure and ground state.", "Without a U, r²SCAN can turn an insulating sulfide or selenide with moments into a metal, as r²SCAN did GaV₄S₈ in our tests, though most such metals had no gap in HSE06 either.", "r²SCAN can give a metal moments that are too large, or that the real one lacks, and can choose the wrong order."], "caution": "The crystal's structure or ground state is in some doubt; see the notes after the results.", "values": {"plasma_frequency_eV": 2.2, "rms_fermi_velocity_1e5_m_per_s": 4.24, "resistivity_times_mean_free_path_1e-16_ohm_m2": 47.0, "spin_polarisation_of_current_percent": 93}, "structure": {"cell": {"a": 10.479}, "sites": [["Mn", "16e", 0.3834, 0.3834, 0.3834], ["Ga", "4a", 0, 0, 0], ["Se", "16e", 0.134, 0.134, 0.134], ["Se", "16e", 0.622, 0.622, 0.622]], "relaxed_in": "r²SCAN", "starting_structure": "a guess, made by putting other elements into another crystal's structure, and relaxing or resizing it with learned potentials"}, "ground_state": {"method": "r²SCAN", "program": "dft", "energy_above_hull_meV_per_atom": 24, "magnetic_order": "ferromagnetic"}, "notes_on_the_results": {"notes": ["The mean plasma frequency is 2.17 eV for the majority spin and 0.40 eV for the minority spin, which add in squares. In these sums the two spins have 0.22 and 0.01 states per eV and atom, with root-mean-square velocities of 4.23 and 4.54 × 10⁵ m/s. With one relaxation time, the current's spin polarisation is 93%, in favour of the majority spin.", "The remaining notes are on the crystal's structure and ground state.", "The Mn ions lie on a symmetry axis and, by a rough count from the net moment, may have their d level partly filled, and no run started from a Jahn–Teller distortion that alternates from ion to ion. So r²SCAN could have missed a gap that needs such a distortion, or an order of the orbitals or charges."]}, "run_times": {"this_property": ["r²SCAN single point with band energies, 3 runs (13 atoms, 7×7×7 k-mesh, spin-polarised): from 18 s (bands at 20 k-points) to 1.7 min (bands at 320 k-points) on 16 vCPUs (AMD EPYC), summing to 2.4 min.", "BoltzTraP2, band interpolation and Boltzmann transport, 2 runs (13 atoms, 8 bands): 4 s (20 irreducible k-points) and 5 s (35 irreducible k-points) on 4 vCPUs (AMD EPYC).", "Together these used 39 vCPU-minutes."]}}